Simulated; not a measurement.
{"formula": "FrNa2AsS4", "space_group": "I-42m", "property": "relaxed structure and formation energy", "method": {"name": "r²SCAN+rVV10", "program": "dft", "known_error": "On compounds with a large volume per atom in our tests, it missed measured formation enthalpies by 0.06 eV per atom and volumes by 1.7% on average."}, "notes": ["A learned potential took the relaxation's first steps, and DFT finished it. No distortion of lower symmetry was looked for, except any that an order of spins or orbitals brings, so the crystal may be unstable against one.", "The values with spin–orbit coupling rest on a further run, with no atom moved. All the others leave it out.", "The hull is built from a list of measured and predicted phases of these elements, in the same method. Most of those were relaxed by a learned potential and then loosely by DFT, which in a few left the potential's cell as it was.", "Our list of phases has no other structure of this formula, so none was compared.", "Nearly all the compounds of Fr from which the hull is built are copies of like elements' compounds, so a missing competing phase is likelier than usual.", "Francium has no stable isotope, so this crystal is radioactive.", "The gap in r²SCAN+rVV10 is typically 20 to 30% too narrow, by our tests."], "values": {"formation_energy_eV_per_atom": -0.943, "energy_above_hull_meV_per_atom": 30, "band_gap_eV": 2.38, "gap_is_direct": false, "least_direct_gap_eV": 2.46, "density_g_per_cm3": 3.44, "volume_Å3_per_atom": 28.46, "magnetic_order": "none", "formation_energy_with_spin_orbit_eV_per_atom": -0.944, "band_gap_with_spin_orbit_eV": 2.35, "least_direct_gap_with_spin_orbit_eV": 2.45, "dimensions_of_bonding": 3, "is_polar": false, "nearest_neighbours_Å": {"As–S": 2.17, "Na–S": 2.83, "Fr–S": 3.52}, "neighbours": {"Fr": "8 S (4 at 3.52 and 4 at 3.64 Å) [FrS₈ triangular dodecahedron]", "Na": "4 S at 2.83 Å [NaS₄, with angles of 97 and 140°]", "As": "4 S at 2.17 Å [AsS₄ tetrahedron]", "S": "1 As at 2.17 Å, 2 Na at 2.83 Å and 2 Fr at 3.52 and 3.64 Å"}, "lowest_mixture_of_other_formulas": [{"formula": "Na3AsS4", "space_group": "P-42_1c", "share_of_atoms": 0.667, "formation_energy_eV_per_atom": -0.931, "structure_is_by_analogy": true}, {"formula": "Fr3AsS4", "space_group": "Pnma", "share_of_atoms": 0.333, "formation_energy_eV_per_atom": -1.056, "structure_is_by_analogy": true}], "energy_above_that_mixture_meV_per_atom": 30}, "structure": {"cell": {"a": 7.202, "c": 8.779}, "sites": [["Fr", "2a", 0, 0, 0], ["Na", "4d", 0, 0.5, 0.25], ["As", "2b", 0, 0, 0.5], ["S", "8i", 0.1764, 0.1764, 0.3606]], "relaxed_in": "r²SCAN+rVV10", "before_relaxation": {"source": "a guess, made by putting other elements into another crystal's structure, with its cell estimated from like compounds, by learned potentials and a fit to DFT's volumes", "space_group": "I-42m", "cell": {"a": 7.229, "c": 8.881}, "sites": [["Fr", "2a", 0, 0, 0], ["Na", "4d", 0, 0.5, 0.25], ["As", "2b", 0, 0, 0.5], ["S", "8i", 0.1764, 0.1764, 0.36]]}}, "notes_on_the_results": {"notes": ["Through its 4 S, Na shares corners with 4 Na (Na–S–Na 129°) and 4 As. Through its 4 S, As shares corners with 8 Na. That count leaves out Fr.", "The formation energy is relative to bcc Fr (a calculated form, as the solid has never been made), bcc Na, grey As and orthorhombic S₈.", "The relaxed crystal is itself among the listed phases, one built by analogy with a form of CsNa₂AsS₄.", "No moments survive from a start with parallel spins.", "The band gap is indirect, from the zone-boundary point k = (0.5, 0.5, 0) to the zone-boundary point k = (0, 0, 1). The least direct gap lies at the zone-boundary point k = (0, 0, 1). Here k is in the reciprocal axes of the conventional cell."]}, "run_times": {"relaxation_and_ground_state": ["The learned potential PET-MAD, first guess at the structure, which DFT may not use (8 atoms): 20 s on 4 vCPUs (AMD EPYC).", "r²SCAN+rVV10 single point, 3 runs (8 atoms): from 19 s (3×3×3 k-mesh) to 54 s (75 k-points, spin-polarised) on 4 vCPUs (Intel Xeon), summing to 95 s.", "r²SCAN+rVV10 relaxation (8 atoms, 75 k-points, 5 steps): 1.7 min on 4 vCPUs (Intel Xeon).", "r²SCAN+rVV10 single point with band energies, 2 runs (8 atoms, 75 k-points): 25 s (bands at 7 k-points) and 32 s (bands at 34 k-points) on 4 vCPUs (Intel Xeon).", "r²SCAN+rVV10+SOC single point with band energies (8 atoms, 3×3×3 k-mesh, bands at 10 k-points): 13 s on 16 vCPUs (AMD EPYC).", "Together these used 22 vCPU-minutes."]}}